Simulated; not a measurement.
{"property": "nucleation of a metal on a surface: a small cluster, flat against heaped", "metal": "Ti", "atoms": 2, "substrate": "monolayer 1T-HfS₂", "series": ["Ti clusters on monolayer 1T-HfS₂, by the number of atoms", "Clusters of 2 atoms on monolayer 1T-HfS₂, by the metal", "Clusters of 2 Ti atoms, by the substrate"], "slab": "It's one free-standing layer. Its cell has 48 atoms.", "method": "Plane-wave PAW DFT, with a dipole correction, a 2×2 k-mesh and 0.03 eV of Gaussian smearing, from which the energies are extrapolated to none. r²SCAN+rVV10 (cutoff 450 eV) chose the structures. PBEsol (420 eV) and rev-vdW-DF2 (420 eV) relaxed those again wherever they give a value, with no wider search. Each of these has its own lattice constant. HSE06+D3(BJ) (420 eV) gives single points on r²SCAN+rVV10's structures. In the DFT code each final energy had a search for lower electronic states with collinear spins, which doesn't try every magnetic order. There is no spin–orbit, zero-point or thermal term, and no vibrations were calculated. The free atom is in each method's lowest state, which needn't be the real atom's.", "search": "The learned potentials PET-MAD-S v1.6.0 and PET-OMat-S v1.0.0 (with D3) and a third one relaxed 350 random, grown and altered starts, and any that split or came within 4.3 Å of its periodic image was dropped. r²SCAN+rVV10 at 450 eV on a 1×1 k-mesh shifted off Γ began to relax 10 of their low structures, and went on with 3, of which 3 had the full settings. A potential also chose some of the relaxations' steps, but every structure here ends on DFT's own forces (at most 0.06 eV/Å, or 0.08 in the other relaxed methods).", "definitions": "A cluster is heaped if an atom sits on top of others, or stands over 1.2 Å above one and clearly further from the slab, so an upright one counts. Any other is called flat, and can be tilted, puckered or even three-dimensional. Either may be a saddle. One under which a bond of the slab has parted counts apart, as reacted. Reactions, alloying and defects weren't searched for. But for their difference, the energies are of the lower of flat and heaped, and a positive binding is a gain.", "known_errors": "This method missed our own marks against measurements. In r²SCAN+rVV10, dimers' binding on metals had a median error of 47% (0.09 eV; always guessing the measured median gives 34%), too strong in 6 of 14, with the right sign in 10 of 11 changes over 0.1 eV. Lone atoms' binding, nearly all on metals, had a median error of 26% (0.53 eV; always guessing the measured median gives 15%), too strong in 21 of 26, with the right sign in 48 of 62 changes over 0.1 eV. Whether the flat cluster of six is the lower gave the observed wetting in 50 of 59 pairs, and wrongly said 'wets' in 9 and 'does not wet' in 0, while guessing that metals alone are wetted gets 50. No nitride, silica or passivated face was among these. A search of twice the effort from another seed, on 25 random pairs of this sort, ended over 0.1 eV lower for 8 of 129 structures and as much higher for 1 (by at most 1.2 eV, or 11% of that one's binding against free atoms). It found 6 forms that the first hadn't, and missed 3. With a denser mesh (and a metal one layer thicker) or a wider sheet, the binding per atom of 12 clusters of four against free atoms moved by at most 0.09 eV (2%). Heaped less flat moved by at most 0.11 eV (10% of its mean size), but for one case whose new search missed the lowest heap, by 2.0 eV.", "doubts": ["Some of these results are doubtful; see the notes after them."], "energies_eV": {"heaped less flat, for the whole cluster (positive if flat is lower)": {"r²SCAN+rVV10": 2.57, "rev-vdW-DF2": 2.79, "HSE06+D3(BJ)": 2.86}, "binding per atom, against lone adatoms": {"r²SCAN+rVV10": -0.15, "PBEsol": -0.07, "rev-vdW-DF2": -0.06, "HSE06+D3(BJ)": -0.09}, "binding of the last atom, against a lone adatom": {"r²SCAN+rVV10": -0.3, "PBEsol": -0.15, "rev-vdW-DF2": -0.12, "HSE06+D3(BJ)": -0.19}, "energy per atom over the bulk metal": {"r²SCAN+rVV10": 0.88, "PBEsol": 0.56, "rev-vdW-DF2": 0.76}, "binding per atom, against free atoms": {"r²SCAN+rVV10": 4.0, "PBEsol": 5.26, "rev-vdW-DF2": 4.63, "HSE06+D3(BJ)": 3.9}}, "agreement_on_the_sign": {"heaped less flat, for the whole cluster (positive if flat is lower)": "all 3 methods agree", "binding per atom, against lone adatoms": "all 4 methods agree"}, "changes_of_form": ["In PBEsol the heaped cluster became flat.", "The methods' values for the heaped cluster are of unlike magnetic states, whose atoms' moments sum to 5.5 μB in r²SCAN+rVV10, 1.2 μB in PBEsol, 3.6 μB in rev-vdW-DF2 and 5.8 μB in HSE06+D3(BJ)."], "structures_in_r²SCAN+rVV10": {"surface_cell_ang": [[14.53, 0.0], [7.27, 12.59]], "flat": {"shape": "a line", "raised_atoms": 0, "distances_between_neighbours_ang": [3.23], "each_atom's_nearest_in_the_slab_ang": ["S 2.30, S 2.33, S 2.39", "S 2.29, S 2.31, S 2.43"], "heights_over_the_clean_slab's_highest_atom_but_H_ang": [0.97, 0.95], "largest_move_of_a_slab_atom_but_H_ang": 0.26, "bader_charge_e": 2.39, "atoms'_Hirshfeld_moments_muB": [1.0, 1.1], "moment_of_the_cell_muB": 2.0, "highest_filled_and_lowest_empty_level_on_the_mesh_from_the_vacuum_eV": [-4.53, -4.26], "binding_within_the_cluster_lifted_off_and_frozen_eV": 1.04, "binding_of_that_frozen_cluster_to_the_slab_eV": 6.95, "distance_to_its_periodic_image_ang": 11.3, "atoms_from_its_middle_ang": ["Ti 0.80 1.40 0.01", "Ti -0.80 -1.40 -0.01"], "nearest_slab_atoms_ang": ["S -1.17 0.66 -0.93", "S 0.91 -2.68 -0.92", "S 2.74 0.48 -0.89", "S 0.84 3.63 -0.87", "S -2.72 -2.61 -0.87", "Hf 0.75 -0.47 -2.33", "Hf -2.70 -0.51 -2.48", "Hf -0.94 2.55 -2.49", "Hf 2.65 2.58 -2.41", "Hf -0.95 -3.69 -2.51"]}, "heaped": {"shape": "a line", "raised_atoms": 1, "distances_between_neighbours_ang": [2.47], "each_atom's_nearest_in_the_slab_ang": ["S 3.94", "S 2.36, S 2.36, S 2.37"], "heights_over_the_clean_slab's_highest_atom_but_H_ang": [3.5, 1.05], "largest_move_of_a_slab_atom_but_H_ang": 0.08, "bader_charge_e": 1.44, "atoms'_Hirshfeld_moments_muB": [3.5, 2.0], "moment_of_the_cell_muB": 6.5, "work_function_eV": 3.73, "binding_within_the_cluster_lifted_off_and_frozen_eV": 1.45, "binding_of_that_frozen_cluster_to_the_slab_eV": 3.97, "distance_to_its_periodic_image_ang": 14.5, "atoms_from_its_middle_ang": ["Ti -0.14 -0.04 1.23", "Ti 0.14 0.04 -1.23"], "nearest_slab_atoms_ang": ["S -1.70 -1.03 -2.26", "S 0.14 2.17 -2.25", "S 1.99 -1.04 -2.25", "Hf 1.99 1.10 -3.75", "Hf -1.70 1.10 -3.77", "Hf 0.15 -2.11 -3.78"]}}, "states_in_HSE06+D3(BJ)": {"flat": {"moment_of_the_cell_muB": 2.0, "highest_filled_and_lowest_empty_level_on_the_mesh_from_the_vacuum_eV": [-4.5, -3.98]}, "heaped": {"moment_of_the_cell_muB": 8.0, "highest_filled_and_lowest_empty_level_on_the_mesh_from_the_vacuum_eV": [-3.74, -3.5]}, "clean slab": {"band_edges_from_the_vacuum_on_a_3x3_mesh_through_Gamma_eV": [-7.02, -4.89]}, "D3's_part_of_heaped_less_flat_which_can_jump_with_coordination_eV": 0.31}, "lone_adatom": {"binding_against_the_free_atom_eV": {"r²SCAN+rVV10": 4.15, "PBEsol": 5.33, "rev-vdW-DF2": 4.69, "HSE06+D3(BJ)": 3.99}, "in_r²SCAN+rVV10": {"each_atom's_nearest_in_the_slab_ang": ["S 2.35, S 2.35, S 2.35"], "heights_over_the_clean_slab's_highest_atom_but_H_ang": [0.93], "largest_move_of_a_slab_atom_but_H_ang": 0.09, "bader_charge_e": 1.32, "atoms'_Hirshfeld_moments_muB": [1.6], "moment_of_the_cell_muB": 2.0, "work_function_eV": 4.61}}, "free_atom's_unpaired_electrons": {"r²SCAN+rVV10": 4.0, "PBEsol": 4.0, "rev-vdW-DF2": 3.5, "HSE06+D3(BJ)": 2.0}, "bulk_metal_cohesive_energy_eV": {"r²SCAN+rVV10": 4.87, "PBEsol": 5.82, "rev-vdW-DF2": 5.38}, "clean_slab_in_r²SCAN+rVV10": {"band_edges_from_the_vacuum_on_a_3x3_mesh_through_Gamma_eV": [-6.71, -5.08]}, "notes_on_the_results": {"doubts": ["The program questioned the state or energy of the heaped cluster in HSE06+D3(BJ) (changed_filling)."]}, "run_times": ["relaxations with a learned potential, and not DFT, 5 runs (49 to 50 atoms): 1 to 8 s each on one shared H100.", "search for a cluster's structures on the learned potential PET-MAD-S v1.6.0, 2 runs (49 to 50 atoms): 116 to 122 s each on 8 vCPUs (AMD EPYC, Intel Xeon).", "search for a cluster's structures on the learned potential PET-OMat-S v1.0.0, 2 runs (49 to 50 atoms): 111 to 145 s each on 8 vCPUs (AMD EPYC).", "r²SCAN+rVV10 points of a first look at a cluster, in the DFT code, 5 runs (49 to 50 atoms): 131 to 328 s each on 8 vCPUs (AMD EPYC, AMD EPYC 9755, Intel Xeon).", "r²SCAN+rVV10 points of a first look at a cluster (first steps chosen on PET-MAD-S v1.6.0, corrected to them), in the DFT code, 7 runs (49 to 50 atoms): 178 to 617 s each on 8 vCPUs (AMD EPYC, AMD EPYC 9755, Intel Xeon).", "r²SCAN+rVV10 points of a first look at a cluster (first steps chosen on PET-OMat-S v1.0.0, corrected to them), in the DFT code, 4 runs (49 to 50 atoms): 161 to 410 s each on 8 vCPUs (AMD EPYC, AMD EPYC 9755, Intel Xeon).", "r²SCAN+rVV10 points that relax a cluster (first steps chosen on PET-MAD-S v1.6.0, corrected to them), in the DFT code, 3 runs (49 to 50 atoms): 164 to 315 s each on 8 vCPUs (AMD EPYC, Intel Xeon).", "r²SCAN+rVV10 points that relax a cluster, in the DFT code, 2 runs (49 to 50 atoms): 168 to 258 s each on 8 vCPUs (Intel Xeon).", "r²SCAN+rVV10 points that relax a cluster, with the search for lower states (first steps chosen on PET-MAD-S v1.6.0, corrected to them), in the DFT code, 3 runs (49 to 50 atoms): 455 to 3,765 s each on 16 vCPUs (Intel Xeon, Intel Xeon 6975P-C).", "r²SCAN+rVV10 points that relax a cluster, with the search for lower states, in the DFT code (50 atoms): 1,002 s on 16 vCPUs (Intel Xeon).", "PBEsol points that relax a cluster, with the search for lower states (first steps chosen on PET-MAD-S v1.6.0, corrected to them), in the DFT code, 3 runs (49 to 50 atoms): 364 to 2,053 s each on 16 vCPUs (Intel Xeon).", "rev-vdW-DF2 points that relax a cluster, with the search for lower states (first steps chosen on PET-MAD-S v1.6.0, corrected to them), in the DFT code, 3 runs (49 to 50 atoms): 195 to 606 s each on 16 vCPUs (AMD EPYC, Intel Xeon 6975P-C).", "HSE06+D3(BJ) single point of a cluster on its slab, with the search for lower states, in the DFT code, 3 runs (49 to 50 atoms): 432 to 4,134 s each on 32 vCPUs (AMD EPYC, AMD EPYC 9755).", "r²SCAN+rVV10 single points of a cluster lifted off its slab, with the search for lower states, in the DFT code, 2 runs (2 atoms): 259 to 261 s each on 8 vCPUs (AMD EPYC 9755).", "r²SCAN+rVV10 scan of a sheet's lattice constant in the DFT code (3 atoms): 15 s on 8 vCPUs (AMD EPYC).", "r²SCAN+rVV10 relaxation of a clean slab (48 atoms): 117 s on 16 vCPUs (AMD EPYC).", "test of whether clusters break a slab's bonds, on the learned potential PET-MAD-S v1.6.0 (52 atoms): 91 s on 4 vCPUs (AMD EPYC).", "test of whether clusters break a slab's bonds, on the learned potential PET-OMat-S v1.0.0 (52 atoms): 66 s on 4 vCPUs (AMD EPYC).", "drawing of a cluster's random starts, 14 runs (49 to 54 atoms): 2 to 4 s each on 4 vCPUs (AMD EPYC).", "PBEsol scan of a sheet's lattice constant in the DFT code (3 atoms): 12 s on 8 vCPUs (AMD EPYC).", "PBEsol relaxation of a clean slab, 2 runs (48 atoms): 10 to 64 s each on 16 vCPUs (AMD EPYC).", "rev-vdW-DF2 scan of a sheet's lattice constant in the DFT code (3 atoms): 22 s on 8 vCPUs (AMD EPYC).", "rev-vdW-DF2 relaxation of a clean slab, 2 runs (48 atoms): 16 to 144 s each on 16 vCPUs (AMD EPYC).", "r²SCAN+rVV10 single point of a clean slab, with the search for lower states, in the DFT code (48 atoms): 104 s on 16 vCPUs (AMD EPYC).", "r²SCAN+rVV10 states of a free atom in the DFT code (1 atoms): 146 s on 8 vCPUs (AMD EPYC).", "r²SCAN+rVV10 relaxation of a bulk metal in the DFT code (2 atoms): 12 s on 8 vCPUs (AMD EPYC).", "r²SCAN+rVV10 single point of a clean slab, for its band edges, in the DFT code (48 atoms): 10 s on one H200.", "PBEsol single point of a clean slab, with the search for lower states, in the DFT code (48 atoms): 49 s on 16 vCPUs (AMD EPYC).", "PBEsol states of a free atom in the DFT code (1 atoms): 24 s on 8 vCPUs (AMD EPYC).", "PBEsol relaxation of a bulk metal in the DFT code (2 atoms): 9 s on 8 vCPUs (AMD EPYC).", "rev-vdW-DF2 single point of a clean slab, with the search for lower states, in the DFT code (48 atoms): 61 s on 16 vCPUs (AMD EPYC).", "rev-vdW-DF2 states of a free atom in the DFT code (1 atoms): 72 s on 8 vCPUs (AMD EPYC).", "rev-vdW-DF2 relaxation of a bulk metal in the DFT code (2 atoms): 9 s on 8 vCPUs (AMD EPYC).", "HSE06+D3(BJ) single point of a clean slab, with the search for lower states, in the DFT code (48 atoms): 37 s on one H200.", "HSE06+D3(BJ) states of a free atom in the DFT code (1 atoms): 34 s on 8 vCPUs (AMD EPYC).", "HSE06+D3(BJ) single point of a clean slab, for its band edges, in the DFT code (48 atoms): 12 s on one H200."]}